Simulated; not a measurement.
{"series": "Ordered monolayers: R–COOH → RCOO* + ½ H₂; bare Ni(111); 2.75 molecules per nm²", "what_changes": "the tail", "about": "These values are gathered from the members' own records, and the series may have further members that aren't given here. A pair of members is compared in the methods that have both. The methods disagree on it if two put it in opposite orders, each by more than any stated margin, and it's otherwise too close to tell if one is within that margin. Signs are counted likewise. A percentage is null where the mean size is within the margin. Agreement between methods doesn't show that they're right.", "quantities": [{"quantity": "the energy of the equation, per molecule, in eV", "methods_and_checks": ["Plane-wave PAW DFT in VASP 6.6.1, at 0 K with no vibrations. rev-vdW-DF2 relaxed the structures, and r²SCAN+rVV10, optB88-vdW and BEEF-vdW are single points on those. These calculations missed our marks against measured monolayers, as their changes of work function are off by 69 to 87%, mostly too negative, and their energies are unchecked. A second, harder search of 55 random layers found a packing over 0.1 eV lower for 3 of them, by up to 0.3 eV (16%). It moved their changes of work function, which depend strongly on the packing, by about 0.14 eV (12%) on average, and by up to 1.6 eV."], "members": [{"member": "R = 1H,1H,2H,2H-perfluorohexyl", "rev-vdW-DF2": -1.19, "r²SCAN+rVV10": -1.58, "optB88-vdW": -1.52, "BEEF-vdW": -0.99}, {"member": "R = pentafluorophenyl", "note": "A ring has leant over, and binds the metal through its own carbons, so its values are unlike an upright layer's, which in BEEF-vdW is often the lower.", "rev-vdW-DF2": -1.18, "r²SCAN+rVV10": -1.62, "optB88-vdW": -1.26, "BEEF-vdW": -0.28}, {"member": "R = 1H,1H,2H,2H-perfluorodecyl", "rev-vdW-DF2": -1.4, "r²SCAN+rVV10": -1.79, "optB88-vdW": -1.91, "BEEF-vdW": -1.37}], "agreement": {"margin": 0.1, "all methods": {"on_each_member's_sign": {"agree": 3, "disagree": 0}, "on_each_pair's_order": {"agree": 2, "disagree": 0, "too_close_to_tell": 1}}, "r²SCAN+rVV10 against rev-vdW-DF2": {"on_each_member's_sign": {"agree": 3, "disagree": 0}, "on_each_pair's_order": {"agree": 2, "disagree": 0, "too_close_to_tell": 1}, "mean_difference": -0.407, "mean_absolute_difference_as_percent_of_the_mean_size": 32.4, "mean_absolute_difference_in_changes_between_members_as_percent_of_their_mean_size": 22.7}, "optB88-vdW against rev-vdW-DF2": {"on_each_member's_sign": {"agree": 3, "disagree": 0}, "on_each_pair's_order": {"agree": 2, "disagree": 0, "too_close_to_tell": 1}, "mean_difference": -0.307, "mean_absolute_difference_as_percent_of_the_mean_size": 24.4, "mean_absolute_difference_in_changes_between_members_as_percent_of_their_mean_size": 195.5}, "BEEF-vdW against rev-vdW-DF2": {"on_each_member's_sign": {"agree": 3, "disagree": 0}, "on_each_pair's_order": {"agree": 2, "disagree": 0, "too_close_to_tell": 1}, "mean_difference": 0.377, "mean_absolute_difference_as_percent_of_the_mean_size": 30.0, "mean_absolute_difference_in_changes_between_members_as_percent_of_their_mean_size": 395.5}}}, {"quantity": "the change of work function, in eV", "methods_and_checks": ["Plane-wave PAW DFT in VASP 6.6.1, at 0 K with no vibrations. rev-vdW-DF2 relaxed the structures, and r²SCAN+rVV10, optB88-vdW and BEEF-vdW are single points on those. These calculations missed our marks against measured monolayers, as their changes of work function are off by 69 to 87%, mostly too negative, and their energies are unchecked. A second, harder search of 55 random layers found a packing over 0.1 eV lower for 3 of them, by up to 0.3 eV (16%). It moved their changes of work function, which depend strongly on the packing, by about 0.14 eV (12%) on average, and by up to 1.6 eV."], "members": [{"member": "R = 1H,1H,2H,2H-perfluorohexyl", "rev-vdW-DF2": -0.51, "r²SCAN+rVV10": -0.43, "optB88-vdW": -0.46, "BEEF-vdW": -0.35}, {"member": "R = pentafluorophenyl", "note": "A ring has leant over, and binds the metal through its own carbons, so its values are unlike an upright layer's, which in BEEF-vdW is often the lower.", "rev-vdW-DF2": 0.3, "r²SCAN+rVV10": 0.43, "optB88-vdW": 0.36, "BEEF-vdW": 0.52}, {"member": "R = 1H,1H,2H,2H-perfluorodecyl", "rev-vdW-DF2": 0.34, "r²SCAN+rVV10": 0.43, "optB88-vdW": 0.4, "BEEF-vdW": 0.52}], "agreement": {"margin": 0.3, "all methods": {"on_each_member's_sign": {"agree": 2, "disagree": 0, "too_close_to_tell": 1}, "on_each_pair's_order": {"agree": 2, "disagree": 0, "too_close_to_tell": 1}}, "r²SCAN+rVV10 against rev-vdW-DF2": {"on_each_member's_sign": {"agree": 2, "disagree": 0, "too_close_to_tell": 1}, "on_each_pair's_order": {"agree": 2, "disagree": 0, "too_close_to_tell": 1}, "mean_difference": 0.1, "mean_absolute_difference_as_percent_of_the_mean_size": 26.1, "mean_absolute_difference_in_changes_between_members_as_percent_of_their_mean_size": 5.9}, "optB88-vdW against rev-vdW-DF2": {"on_each_member's_sign": {"agree": 2, "disagree": 0, "too_close_to_tell": 1}, "on_each_pair's_order": {"agree": 2, "disagree": 0, "too_close_to_tell": 1}, "mean_difference": 0.0567, "mean_absolute_difference_as_percent_of_the_mean_size": 14.8, "mean_absolute_difference_in_changes_between_members_as_percent_of_their_mean_size": 1.2}, "BEEF-vdW against rev-vdW-DF2": {"on_each_member's_sign": {"agree": 2, "disagree": 0, "too_close_to_tell": 1}, "on_each_pair's_order": {"agree": 2, "disagree": 0, "too_close_to_tell": 1}, "mean_difference": 0.187, "mean_absolute_difference_as_percent_of_the_mean_size": 48.7, "mean_absolute_difference_in_changes_between_members_as_percent_of_their_mean_size": 7.1}}}]}